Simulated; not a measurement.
{"material": "Fm-3m Pd(111) on P2₁2₁2₁ BaGeO₃(001)", "family": "metals on semiconductors and insulators", "design": {"substrate": "BaGeO3", "film": "Pd", "fit": 1}, "method": "One abrupt interface between two stoichiometric slabs in vacuum, at 0 K, with the film strained to the substrate. Indices are on the axes of each space group's standard setting. Each crystal was relaxed beforehand in r²SCAN+rVV10 in VASP. The learned potential PET-MAD ranked its faces and endings, and with D3 chose the arrangement, and but for magnetic metals and some other magnets set the film's thinning and inner displacements and each slab's far face, which DFT holds as they are. r²SCAN+rVV10 in our DFT code (PAW, 480 eV, dipole correction) relaxed up to 6 Å on each side of the interface, and the same atoms of each slab alone, for up to three pairs of endings. The values are those of the pair with the highest work of separation less the cost of its two cuts, which is the potential's less what the bare slabs gain in DFT. Band edges are those of the unstrained bulk crystals in HSE06, plus any spin–orbit shift from r²SCAN in VASP, lined up by the atoms' potentials in each slab's middle, and followed to the interface along any field there.", "check_against_measurements": {"summary": "The barriers were compared with published measurements on 249 pairs, whatever face was measured and with a pair's two barriers related by its measured gap, and were 0.45 eV off for electrons and 0.53 for holes (root mean square), with the largest misses on wide gaps. Their differences between two substrates under one metal beat predicting none, though for electrons only narrowly without the gaps of over 5 eV, but those between two metals on one substrate didn't: they were 0.44 eV off against 0.38, though 70% of those measured at 0.2 eV or more had the right sign. The works were compared with those of 62 pairs, mostly from liquid drops on ceramics or glass and then raised by 28% (the median by which the solid metals' calculated surface energies exceed their liquids' measured surface tensions), and were 0.76 J/m² too high on average, most of all on nitrides, SiC and diamond, and their differences were worse than predicting none (1.04 against 0.54 J/m²). The dipole is unchecked. Where two metals' barriers were calculated to differ by 0.65 eV or more, the measured difference was typically a third of that, so a ranking of metals is the calculation's, and may not hold in real contacts. The 25 electron barriers that were calculated at 0.6 eV or less, with 1.5 eV or more for holes, were 0.5 eV too low on average. About a fifth of the library was added after this comparison: most of its magnets, ordered alloys and semimetals, every crystal of over 24 atoms, and those with Pr, Nd or a noble gas. Eleven electron barriers with those metals, seven of them Cr's, were then 0.77 eV off, or 0.43 without Cr on BN, which was 2.2 eV too low. Three more were stopped unfinished.", "properties": {"electron barrier": {"bar": "missed, with an error in a change of substrate of 0.63 eV, against a bar of 0.40 and 1.31 for predicting no change", "least_change_taken_as_resolved": "0.65 eV"}, "hole barrier": {"bar": "missed, with an error in a change of substrate of 0.80 eV, against a bar of 0.40 and 1.71 for predicting no change", "least_change_taken_as_resolved": "0.8 eV"}}, "failed": {"a barrier's change between two metals on one substrate": "an error of 0.44 eV, against a bar of 0.40 and 0.38 for predicting no change", "work of separation": "an error in a change of 1.04 J/m², against a bar of 0.45 and 0.54 for predicting no change"}}, "known_limit": "Against measurements of liquid metals on crystals with a gap, this method's works of separation did worse than predicting no change. They are those of ideal, clean faces, and can be many times the measured ones, above all on diamond, SiC and nitrides.", "warnings": ["Nothing tests how far the two crystals would react in time, or whether this interface could be grown. Other faces, endings or oxygen contents can give very different values."], "substrate": {"formula": "BaGeO3", "space_group": "P2_12_12_1", "lattice_lengths_A": [4.594, 5.7, 12.793], "face": "(001)", "cells_in_the_ending": 1, "outer_planes_before_relaxing": "O, Ba at 0.5 Å, GeO at 1.2 Å, O at 1.6 Å", "on_the_relaxed_bare_face": "each element's outermost atom lies at a depth of 0.0 Å for O, 0.4 Å for Ba and 1.1 Å for Ge", "hse06_gap_eV": 5.51, "r2scan_rvv10_gap_without_spin_orbit_coupling_eV": 4.32, "spin_orbit_coupling_included": true, "bare_ionisation_energy_eV": 6.62, "bare_electron_affinity_eV": 1.11}, "film": {"formula": "Pd", "space_group": "Fm-3m", "lattice_lengths_A": [3.897, 3.897, 3.897], "face": "(111)", "cells_in_the_ending": 1, "outer_planes_before_relaxing": "Pd, Pd at 2.3 Å", "note": "The lattice lengths are the unstrained crystal's, and the bare levels the strained film's.", "bare_work_function_eV": 5.34}, "fit": "4 cells of Pd(111) on 1 of BaGeO₃(001), with [1-21] along [100], in 26.2 Å² and 54 atoms; the film is strained by +3.4% and −3.8% in the plane and +0.5% along its normal", "values": {"electron_barrier_eV": 2.3, "hole_barrier_eV": 3.21, "work_of_separation_J_per_m2": 0.98, "shortest_distance_across_A": 2.15, "interface_dipole_eV": 1.93}, "standard_errors": {}, "definitions": {"electron_barrier_eV": "The substrate's conduction edge less the Fermi level.", "hole_barrier_eV": "The Fermi level less the substrate's valence edge.", "work_of_separation_J_per_m2": "The energy to part the interface into two relaxed slabs, with the film still strained.", "shortest_distance_across_A": "The shortest distance between an atom of the substrate and one of the film.", "interface_dipole_eV": "How far joining raises the film's levels against the substrate's, from where a common vacuum level puts them."}, "search": ["the learned potential PET-MAD, with D3's dispersion, relaxed 32 placings, and has a work of separation of 1.03 J/m² for this one", "BaGeO₃ ends, before relaxing and in one cell of its face, in O, Ba at 0.5 Å, GeO at 1.2 Å, O at 1.6 Å"], "other_endings": [], "bonding": "shortest distance across 2.15 Å (Pd–O, the film's atom first); contacts within 1.17 times their covalent radii and 0.7 Å of both atoms' shortest: Pd–O 3.8 per nm² at 2.15 Å, Pd–Ba 7.6 per nm² at 2.95–3.65 Å", "structure": {"cell_A": [[4.594, 0.0, 0.0], [0.0, 5.7, 0.0], [0.0, 0.0, 44.8]], "symbols": "O Ba O Ge O O Ge O Ba O O Ba O Ge O O Ge O Ba O O Ba O Ge O O Ge O Ba O Pd Pd Pd Pd Pd Pd Pd Pd Pd Pd Pd Pd Pd Pd Pd Pd Pd Pd Pd Pd Pd Pd Pd Pd", "substrate_atoms": 30, "positions_from_the_learned_potential_A": [[1.08, 5.24, 7.12], [3.3, 1.01, 7.52], [1.07, 2.3, 8.05], [0.78, 3.98, 8.24], [3.58, 4.01, 8.57], [1.28, 4.43, 9.94], [3.06, 4.56, 10.2], [3.35, 0.57, 10.29], [1.0, 1.8, 11.01], [3.4, 3.5, 11.51], [1.17, 0.64, 13.38], [3.55, 4.67, 13.86], [1.2, 3.45, 14.51], [1.49, 1.75, 14.66], [3.27, 1.65, 14.98], [0.98, 1.2, 16.3], [3.78, 1.1, 16.62], [3.49, 5.1, 16.77], [1.26, 3.88, 17.42], [3.47, 2.21, 17.9], [1.09, 5.02, 19.82], [3.32, 0.99, 20.23], [1.08, 2.22, 20.91], [0.77, 3.91, 21.09], [3.59, 3.97, 21.42], [1.29, 4.43, 22.74], [3.07, 4.55, 23.06], [3.38, 0.53, 23.11], [1.03, 1.7, 23.7], [3.42, 3.34, 24.24], [0.16, 2.09, 37.68], [0.78, 0.66, 35.42], [1.42, 4.94, 33.2], [4.37, 2.09, 30.97], [0.43, 0.64, 28.77], [3.34, 0.68, 26.46], [0.16, 4.94, 37.68], [0.78, 3.51, 35.42], [1.42, 2.09, 33.2], [4.37, 4.94, 30.97], [0.41, 3.54, 28.75], [3.34, 3.55, 26.33], [2.46, 3.51, 37.68], [3.08, 2.09, 35.42], [3.72, 0.66, 33.2], [2.08, 3.51, 30.96], [2.74, 2.1, 28.72], [1.03, 2.11, 26.62], [2.46, 0.66, 37.68], [3.08, 4.94, 35.42], [3.72, 3.51, 33.2], [2.08, 0.66, 30.96], [2.72, 4.92, 28.68], [1.04, 4.97, 26.45]], "relaxed_positions_A": [[1.08, 5.24, 7.12], [3.3, 1.01, 7.52], [1.07, 2.3, 8.05], [0.78, 3.98, 8.24], [3.58, 4.01, 8.57], [1.28, 4.43, 9.94], [3.06, 4.56, 10.2], [3.35, 0.57, 10.29], [1.0, 1.8, 11.01], [3.4, 3.5, 11.51], [1.17, 0.64, 13.38], [3.55, 4.67, 13.86], [1.2, 3.45, 14.51], [1.49, 1.75, 14.66], [3.27, 1.65, 14.98], [0.98, 1.2, 16.3], [3.78, 1.1, 16.62], [3.49, 5.1, 16.77], [1.26, 3.88, 17.42], [3.47, 2.21, 17.9], [1.08, 5.01, 19.8], [3.31, 0.97, 20.24], [1.07, 2.2, 20.89], [0.76, 3.89, 21.06], [3.58, 3.96, 21.39], [1.28, 4.42, 22.71], [3.07, 4.53, 23.03], [3.36, 0.52, 23.07], [1.01, 1.69, 23.71], [3.4, 3.32, 24.21], [0.18, 2.11, 37.71], [0.8, 0.68, 35.45], [1.44, 4.96, 33.22], [4.38, 2.11, 31.0], [0.43, 0.68, 28.79], [3.34, 0.71, 26.51], [0.18, 4.96, 37.71], [0.8, 3.53, 35.45], [1.44, 2.11, 33.22], [4.37, 4.95, 30.99], [0.4, 3.56, 28.76], [3.34, 3.58, 26.34], [2.48, 3.53, 37.71], [3.1, 2.11, 35.45], [3.74, 0.68, 33.22], [2.08, 3.53, 30.97], [2.74, 2.13, 28.75], [1.04, 2.14, 26.63], [2.48, 0.68, 37.71], [3.1, 4.96, 35.45], [3.74, 3.53, 33.22], [2.09, 0.68, 30.99], [2.71, 4.94, 28.7], [1.04, 5.01, 26.48]], "largest_force_eV_per_A": 0.041}, "run_times": ["structure search with the learned potential PET-MAD and D3 (54 atoms): 134 s on 16 vCPUs (AMD EPYC).", "r²SCAN+rVV10 potentials and edges of a bulk crystal in our DFT code (20 atoms): 19 s on 16 vCPUs (AMD EPYC).", "HSE06 band edges of a bulk crystal in our DFT code (20 atoms): 12 s on 60 vCPUs (AMD EPYC).", "r²SCAN+rVV10 relaxation of a slab in our DFT code, 3 runs (24 to 54 atoms): 19 to 938 s each on 16 vCPUs (AMD EPYC, Intel Xeon).", "r²SCAN+rVV10 single point of a slab in our DFT code, 3 runs (24 to 54 atoms): 33 to 518 s each on 16 vCPUs (AMD EPYC)."]}